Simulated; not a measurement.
{"material": "P-4m2 AlGaAs₂(001) [zincblende (100)] on I4/mmm Ba₃In₂O₆(001)", "family": "junctions of semiconductors and insulators", "design": {"substrate": "Ba3In2O6", "film": "AlGaAs2", "fit": 1}, "method": "One abrupt interface between two stoichiometric slabs in vacuum, at 0 K, with the film strained to the substrate. Indices are on the axes of each space group's standard setting. Each crystal was relaxed beforehand in r²SCAN+rVV10 in VASP. The learned potential PET-MAD ranked its faces and endings, and with D3 chose the arrangement, and but for magnetic metals and some other magnets set the film's thinning and inner displacements and each slab's far face, which DFT holds as they are. r²SCAN+rVV10 in our DFT code (PAW, 480 eV, dipole correction) relaxed up to 6 Å on each side of the interface, and the same atoms of each slab alone, for up to three pairs of endings. The values are those of the pair with the highest work of separation less the cost of its two cuts, which is the potential's less what the bare slabs gain in DFT. A further search with PET-MAD and D3 then tried AlGaAs₂(001) with endings that keep alternate atoms of a plane, as on a chessboard. Its best pair of endings was relaxed in the same way, with its next if that was within 0.5 J/m², unless the potential put them over 1.5 J/m² behind the first search's best. They're ranked against single points of the first search's leading pair on that build, whose relaxed bare substrate they use where they share it. In that ranking the cuts' costs are from the bare slabs' DFT energies, with the potential's allowance for one face of a slab having relaxed more than the other. Any lead of under 0.4 J/m² then counts as a tie. Band edges are those of the unstrained bulk crystals in HSE06, plus any spin–orbit shift, lined up by the atoms' potentials in each slab's middle, and followed to the interface along any field there. The spin–orbit shifts of Ba₃In₂O₆ and AlGaAs₂ are from r²SCAN in VASP.", "check_against_measurements": {"summary": "The valence offsets were compared with published measurements on 103 pairs, whatever face was measured, and the conduction offsets on 40, many of them derived from measured gaps. They were 0.91 and 0.93 eV off (root mean square). Half of the valence offsets were within 0.38 eV, but 19 missed by over 1 eV, and the worst by 3.9 eV. Sorted afterwards, those with a face that is said to be made neutral by a partly filled plane, or with a warning of a field, did no better than predicting no change, and those with a gap of over 6 eV were about 1.2 eV off. The work and the dipole are unchecked. About a fifth of the library was added after this comparison: most of its magnets, ordered alloys and semimetals, every crystal of over 24 atoms, and those with Pr, Nd or a noble gas.", "properties": {"valence offset": {"bar": "missed, with a mean error in a change of 0.92 eV, against a bar of 0.35 and 1.76 for predicting no change", "least_change_taken_as_resolved": "0.95 eV"}, "conduction offset": {"bar": "missed, with a mean error in a change of 0.70 eV, against a bar of 0.35 and 1.42 for predicting no change", "least_change_taken_as_resolved": "0.95 eV"}}}, "known_limit": "Our DFT code often warns that a k-mesh, which is shifted off Γ, lacks the crystal's symmetry. For 107 bulk crystals with that warning, the HSE06 gaps were within 0.1 eV of VASP's. Its effect on the slabs is untested.", "warnings": ["Under this face, AlGaAs₂'s ordered cell has planes with unlike shares of Ga and Al, where a random alloy's are alike. So its bare levels and the values belong to this ordering and ending, and needn't be the alloy's.", "AlGaAs₂ is a small ordered cell, which stands for a crystal whose mixed atoms are usually disordered. Its gap and band edges may differ from a random one's by a few tenths of an eV.", "Nothing tests how far the two crystals would react in time, or whether this interface could be grown. Other faces, endings or oxygen contents can give very different values."], "caution": "Some of these results are doubtful; see the notes after them.", "substrate": {"formula": "Ba3In2O6", "space_group": "I4/mmm", "lattice_lengths_A": [4.193, 4.193, 21.545], "face": "(001)", "cells_in_the_ending": 1, "outer_planes_before_relaxing": "O, Ba at 0.3 Å, In at 2.1 Å, O₂ at 2.5 Å", "on_the_relaxed_bare_face": "each element's outermost atom lies at a depth of 0.0 Å for O, 0.3 Å for Ba and 2.0 Å for In", "hse06_gap_eV": 2.12, "r2scan_rvv10_gap_without_spin_orbit_coupling_eV": 1.34, "spin_orbit_coupling_included": true, "bare_ionisation_energy_eV": 5.0, "bare_electron_affinity_eV": 2.88}, "film": {"formula": "AlGaAs2", "space_group": "P-4m2", "lattice_lengths_A": [3.996, 3.996, 5.672], "face": "(001)", "cells_in_the_ending": 2, "outer_planes_before_relaxing": "Al, As₂ at 1.4 Å, Ga₂ at 2.8 Å", "on_the_relaxed_bare_face": "each element's outermost atom lies at a depth of 0.0 Å for As, 0.1 Å for Al and 1.5 Å for Ga", "note": "The lattice lengths are the unstrained crystal's, and the bare levels the strained film's.", "hse06_gap_eV": 1.75, "r2scan_rvv10_gap_without_spin_orbit_coupling_eV": 1.46, "spin_orbit_coupling_included": true, "bare_ionisation_energy_eV": 5.52, "bare_electron_affinity_eV": 3.77}, "fit": "2 cells of AlGaAs₂(001) on 2 of Ba₃In₂O₆(001), with [110] along [1-10], in 35.2 Å² and 98 atoms; the film is strained by +4.9% and +4.9% in the plane and −4.8% along its normal", "values": {"valence_offset_eV": 1.99, "conduction_offset_eV": 1.62, "work_of_separation_J_per_m2": 1.36, "shortest_distance_across_A": 1.77, "interface_dipole_eV": 2.51, "alignment": "staggered (type II), with the lower conduction edge in Ba₃In₂O₆ and the higher valence edge in AlGaAs₂"}, "standard_errors": {"work_of_separation_J_per_m2": 0.17, "valence_offset_eV": 0.2, "conduction_offset_eV": 0.2, "interface_dipole_eV": 0.21, "shortest_distance_across_A": 0.06}, "definitions": {"valence_offset_eV": "The film's valence edge less the substrate's.", "conduction_offset_eV": "The film's conduction edge less the substrate's.", "work_of_separation_J_per_m2": "The energy to part the interface into two relaxed slabs, with the film still strained.", "shortest_distance_across_A": "The shortest distance between an atom of the substrate and one of the film.", "interface_dipole_eV": "How far joining raises the film's levels against the substrate's, from where a common vacuum level puts them.", "standard_errors": "Rough allowances for tied endings, a field in a slab, charge in r²SCAN's bands or a semimetal's gap on the k-mesh. They aren't statistical, and leave out the method's own error."}, "search": ["the learned potential PET-MAD, with D3's dispersion, relaxed 32 placings in its first search and 30 more in its further one, and has a work of separation of 1.42 J/m² for the reported placing", "Ba₃In₂O₆ ends, before relaxing and in one cell of its face, in O, Ba at 0.3 Å, In at 2.1 Å, O₂ at 2.5 Å", "AlGaAs₂(001) is made neutral by a partly filled outer plane, and ends, before relaxing and in 2 cells of its face, in Al, As₂ at 1.4 Å, Ga₂ at 2.8 Å", "AlGaAs₂'s indices are on its ordered cell's axes, and its (001) is the (100) face of its parent zincblende"], "other_endings": ["in the same functional, on the earlier build, with AlGaAs₂ ending in Ga, As₂ at 1.4 Å, Al₂ at 2.8 Å, which ranks 0.09 J/m² behind: valence offset +1.93 eV, conduction offset +1.56 eV, dipole +2.36 eV and work of separation 1.01 J/m², with a bare ionisation energy of 5.45 eV for AlGaAs₂ and Ga–O nearest across (its joined cell's furthest atom, of Ga, moved 0.59 Å; less sure, for charge in r²SCAN's own bands and a rearranged bare slab)", "in the potential alone with AlGaAs₂ ending in As, Ga₂ at 1.4 Å, As₂ at 2.8 Å, from a further search, which ranks 1.11 J/m² behind there; it didn't go on to DFT", "in the potential alone with AlGaAs₂ ending in As, Al₂ at 1.4 Å, As₂ at 2.8 Å, from a further search, which ranks 1.22 J/m² behind there; it didn't go on to DFT"], "bonding": "shortest distance across 1.77 Å (Al–O, the film's atom first); contacts within 1.17 times their covalent radii and 0.7 Å of both atoms' shortest: Al–O 2.8 per nm² at 1.77 Å, As–Ba 11.4 per nm² at 3.43–3.72 Å", "structure": {"cell_A": [[4.193, 4.193, 0.0], [-4.193, 4.193, 0.0], [0.0, 0.0, 64.8]], "symbols": "O Ba In O O Ba O O In Ba O O Ba In O O Ba O O In Ba O O Ba In O O Ba O O In Ba O O Ba In O O Ba O O In Ba O O Ba In O O Ba O O In Ba O O Ba In O O Ba O O In Ba O Al As As Ga Ga As As Al Al As As Ga Ga As As Al Al As As Ga Ga As As Al Al As As Ga Ga As As Al", "substrate_atoms": 66, "positions_from_the_learned_potential_A": [[2.09, 2.1, 6.51], [0.0, 8.38, 6.83], [2.1, 2.1, 8.57], [-2.1, 4.19, 8.97], [-0.0, 2.1, 8.97], [-0.0, 8.38, 10.78], [-2.1, 4.19, 12.59], [0.0, 2.1, 12.59], [2.1, 2.1, 12.99], [0.0, 0.0, 14.73], [2.1, 2.1, 15.07], [0.0, 0.0, 17.28], [2.1, 2.1, 17.62], [4.19, 4.19, 19.36], [0.0, 2.1, 19.75], [-2.1, 4.19, 19.75], [2.1, 2.1, 21.56], [0.0, 2.1, 23.37], [-2.1, 4.19, 23.37], [0.0, 0.0, 23.76], [2.1, 2.1, 25.5], [4.19, 4.19, 25.84], [2.1, 2.1, 28.05], [0.0, 0.0, 28.39], [2.1, 2.1, 30.13], [-2.1, 4.19, 30.53], [0.0, 2.1, 30.53], [4.19, 4.19, 32.3], [-2.09, 4.18, 34.18], [-0.04, 2.09, 33.99], [2.07, 2.1, 34.51], [-4.09, 4.22, 36.31], [1.59, 2.1, 36.48], [-2.1, 2.1, 6.51], [0.0, 4.19, 6.83], [-2.1, 2.1, 8.57], [2.1, 4.19, 8.97], [-0.0, 6.29, 8.97], [-0.0, 4.19, 10.78], [2.1, 4.19, 12.59], [0.0, 6.29, 12.59], [-2.1, 2.1, 12.99], [0.0, 4.19, 14.73], [2.1, 6.29, 15.07], [0.0, 4.19, 17.28], [2.1, 6.29, 17.62], [-0.0, 4.19, 19.36], [0.0, 6.29, 19.75], [2.1, 4.19, 19.75], [2.1, 6.29, 21.56], [0.0, 6.29, 23.37], [2.1, 4.19, 23.37], [0.0, 4.19, 23.76], [2.1, 6.29, 25.5], [-0.0, 4.19, 25.84], [-2.1, 2.1, 28.05], [0.0, 4.19, 28.39], [2.1, 6.29, 30.13], [2.1, 4.19, 30.53], [0.0, 6.29, 30.53], [-0.01, 4.2, 32.3], [2.09, 4.21, 34.18], [0.01, 6.3, 34.32], [-2.07, 2.1, 34.48], [0.1, 4.16, 36.31], [-2.05, 2.1, 36.68], [-1.71, 6.3, 58.15], [0.61, 6.3, 58.29], [0.17, 2.1, 58.28], [0.38, 4.2, 56.85], [-3.8, 4.2, 56.85], [-1.71, 4.2, 55.45], [2.48, 4.19, 55.46], [-1.71, 6.29, 54.12], [-1.71, 2.1, 54.12], [0.39, 6.29, 52.78], [0.39, 2.1, 52.78], [0.39, 4.19, 51.42], [-3.8, 4.19, 51.42], [-1.71, 4.19, 50.06], [2.49, 4.19, 50.06], [-1.71, 6.29, 48.72], [-1.71, 2.1, 48.72], [0.39, 6.29, 47.38], [0.39, 2.1, 47.38], [0.39, 4.19, 46.02], [-3.8, 4.19, 46.02], [-1.71, 4.19, 44.66], [2.49, 4.19, 44.66], [-1.7, 6.29, 43.33], [-1.71, 2.1, 43.32], [0.38, 6.29, 41.99], [0.4, 2.09, 42.02], [0.37, 4.16, 40.62], [-3.82, 4.22, 40.63], [-1.71, 4.35, 39.24], [2.48, 4.04, 39.23], [-1.85, 2.1, 38.43]], "relaxed_positions_A": [[2.09, 2.1, 6.51], [0.0, 8.38, 6.83], [2.1, 2.1, 8.57], [-2.1, 4.19, 8.97], [-0.0, 2.1, 8.97], [-0.0, 8.38, 10.78], [-2.1, 4.19, 12.59], [0.0, 2.1, 12.59], [2.1, 2.1, 12.99], [0.0, 0.0, 14.73], [2.1, 2.1, 15.07], [0.0, 0.0, 17.28], [2.1, 2.1, 17.62], [4.19, 4.19, 19.36], [0.0, 2.1, 19.75], [-2.1, 4.19, 19.75], [2.1, 2.1, 21.56], [0.0, 2.1, 23.37], [-2.1, 4.19, 23.37], [0.0, 0.0, 23.76], [2.1, 2.1, 25.5], [4.19, 4.19, 25.84], [2.1, 2.1, 28.05], [0.0, 0.0, 28.39], [2.1, 2.1, 30.13], [-2.1, 4.19, 30.53], [0.0, 2.1, 30.53], [4.19, 4.18, 32.32], [-2.09, 4.18, 34.16], [-0.03, 2.1, 33.96], [2.07, 2.1, 34.51], [-4.08, 4.21, 36.33], [1.58, 2.1, 36.46], [-2.1, 2.1, 6.51], [0.0, 4.19, 6.83], [-2.1, 2.1, 8.57], [2.1, 4.19, 8.97], [-0.0, 6.29, 8.97], [-0.0, 4.19, 10.78], [2.1, 4.19, 12.59], [0.0, 6.29, 12.59], [-2.1, 2.1, 12.99], [0.0, 4.19, 14.73], [2.1, 6.29, 15.07], [0.0, 4.19, 17.28], [2.1, 6.29, 17.62], [0.0, 4.19, 19.36], [0.0, 6.29, 19.75], [2.1, 4.19, 19.75], [2.1, 6.29, 21.56], [0.0, 6.29, 23.37], [2.1, 4.19, 23.37], [0.0, 4.19, 23.76], [2.1, 6.29, 25.5], [0.0, 4.19, 25.84], [-2.1, 2.1, 28.05], [0.0, 4.19, 28.39], [2.1, 6.29, 30.13], [2.1, 4.19, 30.53], [0.0, 6.29, 30.53], [-0.0, 4.2, 32.32], [2.1, 4.21, 34.16], [0.01, 6.29, 34.31], [-2.06, 2.1, 34.48], [0.11, 4.17, 36.33], [-2.04, 2.1, 36.66], [-1.72, 6.3, 58.16], [0.6, 6.3, 58.3], [0.15, 2.1, 58.29], [0.37, 4.2, 56.86], [-3.82, 4.2, 56.86], [-1.72, 4.2, 55.46], [2.47, 4.19, 55.46], [-1.72, 6.29, 54.13], [-1.72, 2.1, 54.13], [0.37, 6.29, 52.79], [0.37, 2.1, 52.79], [0.37, 4.19, 51.43], [-3.82, 4.19, 51.43], [-1.72, 4.19, 50.07], [2.47, 4.19, 50.07], [-1.72, 6.29, 48.73], [-1.72, 2.1, 48.73], [0.37, 6.29, 47.39], [0.37, 2.1, 47.39], [0.37, 4.19, 46.03], [-3.82, 4.19, 46.03], [-1.72, 4.19, 44.67], [2.47, 4.19, 44.67], [-1.71, 6.29, 43.33], [-1.73, 2.1, 43.33], [0.37, 6.29, 41.98], [0.38, 2.1, 42.01], [0.36, 4.17, 40.63], [-3.83, 4.21, 40.63], [-1.73, 4.35, 39.22], [2.46, 4.04, 39.22], [-1.86, 2.1, 38.42]], "largest_force_eV_per_A": 0.018}, "notes_on_the_results": {"warnings": ["AlGaAs₂'s bare levels, and so the dipole, are those of its partly filled plane, and may be far from a real surface's. So may the line-up, where the crystals hardly bond.", "In r²SCAN's narrower gaps the two crystals' bands overlap, so charge that passes between them may make the offsets too small.", "Alone, the slab of AlGaAs₂ has rearranged, moving an atom of Al by 1.3 Å. Its bare levels are that slab's, and the work is measured against it.", "Another arrangement ties with the reported one, so its values could have come first.", "The comparison with measurements was made on an earlier build than this pair's runs, and wasn't repeated on theirs."]}, "run_times": ["structure search with the learned potential PET-MAD and D3 (98 atoms): 155 s on 16 vCPUs (AMD EPYC).", "r²SCAN+rVV10 potentials and edges of a bulk crystal in our DFT code, 2 runs (4 to 11 atoms): 7 to 12 s each on 16 vCPUs (AMD EPYC, Intel Xeon).", "HSE06 band edges of a bulk crystal in our DFT code, 2 runs (4 to 11 atoms): 8 to 9 s each on 16 vCPUs (AMD EPYC).", "r²SCAN+rVV10 relaxation of a slab in our DFT code, 3 runs (32 to 98 atoms): 20 to 601 s each on 16 vCPUs (AMD EPYC, Intel Xeon).", "r²SCAN+rVV10 single point of a slab in our DFT code, 3 runs (32 to 98 atoms): 18 to 487 s each on 16 vCPUs (AMD EPYC, Intel Xeon).", "structure search with the learned potential PET-MAD and D3 (98 atoms): 196 s on 16 vCPUs (AMD EPYC).", "r²SCAN+rVV10 single point of a slab in our DFT code, 2 runs (98 atoms): 141 to 187 s each on 16 vCPUs (Intel Xeon).", "r²SCAN+rVV10 single point of a slab in our DFT code, 3 runs (32 to 66 atoms): 57 to 106 s each on 8 vCPUs (Intel Xeon).", "potentials and band edges of a bulk crystal in our DFT code, in r²SCAN+rVV10, 2 runs (4 to 11 atoms): 6 to 7 s each on 16 vCPUs (AMD EPYC, Intel Xeon).", "r²SCAN+rVV10 relaxation of a slab in our DFT code (98 atoms): 209 s on 32 vCPUs (Intel Xeon).", "r²SCAN+rVV10 relaxation of a slab in our DFT code (32 atoms): 84 s on 8 vCPUs (AMD EPYC).", "energies of bare slabs, with their faces cut and relaxed, in the learned potential PET-MAD with D3 (32 atoms): 23 s on 4 vCPUs (AMD EPYC).", "HSE06 band edges of Ba₃In₂O₆, at listed points and over the zone, in our DFT code (11 atoms): 17 s on 16 vCPUs (Intel Xeon).", "HSE06 band edges of AlGaAs₂, at listed points and over the zone, in our DFT code (4 atoms): 11 s on 16 vCPUs (AMD EPYC)."]}